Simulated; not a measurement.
{"formula": "V12AlAs3", "space_group": "Pmmm", "property": "Bader charges", "method": {"name": "r²SCAN, with Bader's analysis of the density", "program": "our DFT code", "known_error": "In our tests on over 100 crystals, our DFT code's and VASP's mean charges of an element differed by 0.01 e in the median, and by about 0.3 e at most, in perchlorates, where our DFT code's match a calculation with all the electrons."}, "notes": ["Sites are numbered by element in the order of the structure's list, and are given only where an element's atoms differ by 0.05 e or more.", "A Bader charge is not an oxidation state: in a salt it's usually smaller, and in an alloy it also counts how the atoms share the space.", "Our own script averages the atoms' charges, and gives any maximum of the density on a bond between two like atoms of a non-metal or metalloid to those atoms.", "Electrons between the atoms, as in an electride, count as an atom's unless the density has a maximum there."], "structure": {"cell": {"a": 4.73, "b": 4.729, "c": 9.445}, "sites": [["V", "2i", 0.2488, 0, 0], ["V", "2j", 0.248, 0, 0.5], ["V", "2r", 0, 0.5, 0.1262], ["V", "2r", 0, 0.5, 0.3749], ["V", "4v", 0.5, 0.2479, 0.2525], ["Al", "1f", 0.5, 0.5, 0], ["As", "1h", 0.5, 0.5, 0.5], ["As", "2q", 0, 0, 0.2498]], "relaxed_in": "r²SCAN", "starting_structure": "a guess, made by putting other elements into another crystal's structure, and relaxing or resizing it with learned potentials"}, "values": {"mean_charges_e": {"V": 0.39, "Al": -0.26, "As": -1.49}, "charges_of_unlike_sites_e": {"V1": 0.3, "V2": 0.49, "V3": 0.31, "V4": 0.47, "V5": 0.4}, "mean_basin_volumes_Å3": {"V": 11.8, "Al": 13.7, "As": 18.6}}, "ground_state": {"method": "r²SCAN", "program": "our DFT code", "energy_above_hull_meV_per_atom": 27, "magnetic_order": "none"}, "run_times": {"this_property": ["Our DFT code, r²SCAN single point with Bader charges (16 atoms, 448 k-points): 12 s on 16 vCPUs (AMD EPYC)."]}}